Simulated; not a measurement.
{"series": "Competing phases: a (hkl) superlattice of anatase TiO₂ and SnO₂, with 2 and 2 planes of cations in turn, stress-free", "what_changes": "the layers' plane", "about": "These values are gathered from the members' own records, and the series may have further members that aren't given here. A pair of members is compared in the methods that have both. The methods disagree on it if two put it in opposite orders, each by more than any stated margin, and it's otherwise too close to tell if one is within that margin. Signs are counted likewise. A percentage is null where the mean size is within the margin. Agreement between methods doesn't show that they're right.", "quantities": [{"quantity": "its energy over the compounds into which it could split, in meV per formula unit", "methods_and_checks": ["DFT in VASP at 0 K, in small ordered cells, from structures that the learned potential PET-MAD proposed. Each functional has its own relaxations, but for HSE06, which is on the r²SCAN+rVV10 structures. For such cells it has no check against measurements."], "members": [{"member": "(001)", "r²SCAN+rVV10": 235.3, "PBEsol": 190.7, "LDA": 219.0, "HSE06": 184.2}, {"member": "(100)", "r²SCAN+rVV10": 224.3, "PBEsol": 182.7, "LDA": 213.1, "HSE06": 172.2}], "agreement": {"margin": 1.5, "all methods": {"on_each_member's_sign": {"agree": 2, "disagree": 0}, "on_each_pair's_order": {"agree": 1, "disagree": 0}}, "PBEsol against r²SCAN+rVV10": {"on_each_member's_sign": {"agree": 2, "disagree": 0}, "on_each_pair's_order": {"agree": 1, "disagree": 0}, "mean_difference": -43.1, "mean_absolute_difference_as_percent_of_the_mean_size": 18.8, "mean_absolute_difference_in_changes_between_members_as_percent_of_their_mean_size": 27.3}, "LDA against r²SCAN+rVV10": {"on_each_member's_sign": {"agree": 2, "disagree": 0}, "on_each_pair's_order": {"agree": 1, "disagree": 0}, "mean_difference": -13.8, "mean_absolute_difference_as_percent_of_the_mean_size": 6.0, "mean_absolute_difference_in_changes_between_members_as_percent_of_their_mean_size": 46.4}, "HSE06 against r²SCAN+rVV10": {"on_each_member's_sign": {"agree": 2, "disagree": 0}, "on_each_pair's_order": {"agree": 1, "disagree": 0}, "mean_difference": -51.6, "mean_absolute_difference_as_percent_of_the_mean_size": 22.5, "mean_absolute_difference_in_changes_between_members_as_percent_of_their_mean_size": 9.1}}}]}